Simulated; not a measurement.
{"series": "Wet etching by HF₂⁻, with 6 further water molecules: Si–NHSiH₃, with NH₂ or F on the centre", "what_changes": "the number of F groups on the centre", "about": "These values are gathered from the members' own records, and the series may have further members that aren't given here. A pair of members is compared in the methods that have both. The methods disagree on it if two put it in opposite orders, each by more than any stated margin, and it's otherwise too close to tell if one is within that margin. Signs are counted likewise. A percentage is null where the mean size is within the margin. Agreement between methods doesn't show that they're right.", "quantities": [{"quantity": "the free-energy barrier at 25 °C, in kJ/mol, as the largest rise from the separate reactants, their complex or an intermediate", "methods_and_checks": ["Each cluster is a free molecule, whose name gives the bond that breaks after a dash, or as atoms 1 and 2 of its SMILES, and one step's rate isn't a film's etch rate. The functionals' values are def2-TZVPD single points by PySCF 2.15.1, in SMD water unless another continuum is named, on B3LYP-D4's structures, which a learned potential proposed, and with B3LYP-D4's vibrations. Any CCSD(T) is Psi4 1.11's DLPNO, with MP2's correction to the basis limit and ωB97M-V's solvation. The separate reactants are the cluster alone, and the etchant with its waters, each at 1 mol/L but for water, which is pure. Every method's barrier is along the path whose top is the lowest found by ωB97M-V, though it may start from a minimum beside that path, and every method's highest free energy is on that same path, which needn't be the lowest by the other methods. These calculations missed their check against measurements. ωB97M-V's barriers are 13 kJ/mol (17%) off on average for molecules in water, and order 49 of 53 clearly different pairs rightly, but its differences are about as far off as the measured ones are large. Against films' etch rates it's 27 kJ/mol (30%) off for Si, Ge and their compounds, and 44 (54%) too low for metals' oxides. It orders only 24 of 35 clear pairs of films rightly, and wrongly makes nitride faster than silica in dilute HF, and Ge slower than Si in H₂O₂."]}, {"quantity": "the path's highest free energy above the separate reactants at 25 °C, in kJ/mol", "methods_and_checks": ["Each cluster is a free molecule, whose name gives the bond that breaks after a dash, or as atoms 1 and 2 of its SMILES, and one step's rate isn't a film's etch rate. The functionals' values are def2-TZVPD single points by PySCF 2.15.1, in SMD water unless another continuum is named, on B3LYP-D4's structures, which a learned potential proposed, and with B3LYP-D4's vibrations. Any CCSD(T) is Psi4 1.11's DLPNO, with MP2's correction to the basis limit and ωB97M-V's solvation. The separate reactants are the cluster alone, and the etchant with its waters, each at 1 mol/L but for water, which is pure. Every method's barrier is along the path whose top is the lowest found by ωB97M-V, though it may start from a minimum beside that path, and every method's highest free energy is on that same path, which needn't be the lowest by the other methods. These calculations missed their check against measurements. ωB97M-V's barriers are 13 kJ/mol (17%) off on average for molecules in water, and order 49 of 53 clearly different pairs rightly, but its differences are about as far off as the measured ones are large. Against films' etch rates it's 27 kJ/mol (30%) off for Si, Ge and their compounds, and 44 (54%) too low for metals' oxides. It orders only 24 of 35 clear pairs of films rightly, and wrongly makes nitride faster than silica in dilute HF, and Ge slower than Si in H₂O₂."], "members": [{"member": "Si(NH₂)₂F–NHSiH₃", "PBE0-D3(BJ)": 39.0, "r²SCAN-D4": 36.6, "LC-ωPBE-D3(BJ)": 35.9, "ωB97M-V in C-PCM": 55.1}, {"member": "SiF₃–NHSiH₃", "PBE0-D3(BJ)": 32.7, "r²SCAN-D4": 35.8, "LC-ωPBE-D3(BJ)": 30.2, "ωB97M-V in C-PCM": 42.7}]}]}